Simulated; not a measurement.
{"formula": "LaAlS3", "space_group": "Pna2_1", "property": "band gap", "method": {"name": "HSE06, without phonons or spin–orbit coupling, but for the values that name the coupling", "program": "dft", "known_error": "In our tests on 150 semiconductors to which it gave 1 to 4 eV, HSE06 missed the measured gap by 0.3 eV on average, and was up to about 1 eV too narrow in ionic ones."}, "notes": ["HSE06's band edges were sought on its k-mesh, at points where the ground state's bands lie at or near their edges, and where its own levels pointed to a narrower gap. So a place that symmetry doesn't fix is usually taken from those bands, and is only rough.", "Coordinates of k are in the reciprocal axes of the conventional cell."], "values": {"band_gap_eV": 3.44, "gap_type": "indirect", "valence_top_at": "near k = (0.16, 0, 0)", "conduction_bottom_at": "zone-boundary point k = (0.5, 0, 0)", "least_direct_gap_eV": 3.49, "least_direct_gap_at": "near k = (0.33, 0, 0)", "band_gap_with_spin_orbit_eV": 3.42}, "structure": {"cell": {"a": 10.437, "b": 21.994, "c": 6.107}, "sites": [["La", "4a", 0.0213, 0.2433, 0], ["La", "4a", 0.2, 0.558, 0.4882], ["La", "4a", 0.2451, 0.919, 0.4911], ["Al", "4a", 0.0226, 0.372, 0.5498], ["Al", "4a", 0.0267, 0.0959, 0.3813], ["Al", "4a", 0.2285, 0.2328, 0.5079], ["S", "4a", 0.0132, 0.3705, 0.19], ["S", "4a", 0.0296, 0.194, 0.5088], ["S", "4a", 0.0324, 0.1092, 0.0113], ["S", "4a", 0.0347, 0.462, 0.7171], ["S", "4a", 0.1449, 0.6749, 0.2213], ["S", "4a", 0.1677, 0.9421, 0.956], ["S", "4a", 0.1864, 0.3179, 0.7049], ["S", "4a", 0.2099, 0.0483, 0.4632], ["S", "4a", 0.2284, 0.7626, 0.6751]], "relaxed_in": "r²SCAN", "starting_structure": "a guess, made by putting other elements into another crystal's structure, and relaxing or resizing it with learned potentials"}, "ground_state": {"method": "r²SCAN", "program": "dft", "energy_above_hull_meV_per_atom": 2, "band_gap_eV": 2.85, "magnetic_order": "none"}, "notes_on_the_results": {"notes": ["At their nearest, the two edges' k-points lie 0.21 Å⁻¹ apart.", "The gap with spin–orbit coupling is HSE06's, less the 0.02 eV that the coupling takes from the gap in r²SCAN on this structure."]}, "run_times": {"this_property": ["HSE06 single point with band energies (60 atoms, 4 k-points, bands at 8 k-points): 97 s on 32 vCPUs (AMD EPYC).", "r²SCAN+SOC single point with band energies (60 atoms, 8 k-points, with a search for the band edges over many further k-points): 23 min on 16 vCPUs (AMD EPYC).", "Together these used 7.0 vCPU-hours.", "Of these, the runs added for a study of the band edges with spin–orbit coupling (methods run: r²SCAN+SOC) used 6.2 vCPU-hours.", "A calculation may also rest on runs that weren't added for it."]}}